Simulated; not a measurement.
{"property": "local vibrational modes of a defect", "host": "polar orthorhombic HfO₂", "formula": "HfO2", "defect": "N on a site of O paired with Sr on a site of Hf", "symbol": "N_O–Sr_Hf", "charge": "+1", "space_group_of_the_host": "Pca2_1", "series": ["Local modes of N on a site of O paired with another defect, in polar orthorhombic HfO₂", "Local modes of N_O–Sr_Hf in polar orthorhombic HfO₂, by charge", "Local modes of N_O–Sr_Hf(+1) across hosts"], "method": "Every value is calculated by DFT, and not measured, in the plane-wave PAW program VASP 6.6.1, and is in the meta-GGA r²SCAN unless it's under another method's name. The cell has 96 sites, on the lattice of r²SCAN in our DFT code, with one mean-value k-point, a cutoff of 500 eV and the PAW files Hf_sv_GW, N_GW_new, O_GW_new and Sr_sv_GW. Its charge has a uniform background, and its forces no correction for that. Each run began with a rough one in PBEsol, from neutral atoms, whose mismatch in charge can set off a BRMIX warning there. The form and spin that it starts from were the lowest at this charge in HSE06, in a search of many sites, shapes and spins in our DFT code, on an earlier build, in which this charge is stable for some Fermi levels. That leaves out states whose carrier spreads into the host's bands. Such a search misses a lower form in about 4% of cases. r²SCAN relaxed that start, and moved the light atom (N#1) by ±0.02 Å along three axes. The other force constants began as the perfect supercell's in r²SCAN, with guessed springs for new bonds. Those that a local mode needs were then calculated, by further moves along it, until at least 95% of it lay along calculated moves. That analysis is by our own code. To compare methods, the screened hybrid HSE06 and the GGAs PBEsol and RPBE were each set to relax the defect in that cell, and to move it there along the highest of those modes, up to three (only the highest of a degenerate set), allowing for a small change in their shape. All keep that one lattice. Each method's own would change its values. There is no dispersion term, spin–orbit coupling, temperature or zero-point expansion of the lattice.", "lab_check": "For modes of heavier atoms, r²SCAN passed a check against 45 measured lines in semiconductors, with none in an oxide. It found no mode for one. Its harmonic values of the rest were 2.0% off on average and 9% at worst, and its changes between defects in one host were 8% off, with the right sign in 269 of the 270 that were over 3%. HSE06 was about 2% off, and PBEsol and RPBE 3 to 4% too low. Over both H and heavier atoms, 45 isotope shifts were 4.6% off. Most of the measured lines were read in abstracts, reviews and tables, and no mode in a gap of the host's bands was among them.", "known_error": "In 95 defects in oxides, nitrides and other crystals with wide gaps, a cell of about twice this size changed local modes by 0.5% on average and 2.6% at most, but for one that relaxed otherwise. A 2×2×2 k-mesh changed those of about 120 defects by 0.2% on average and 3% at most. Harder PAW files at 950 eV changed 115 defects' modes by 0.5% on average and 7% at most. Moving every atom changed three defects' by at most 0.2%. A mode near a band's edge can count as local in one cell and not in another, and one can be missed if it's weakly localised, above all in a gap, or if it lies mostly on a displaced neighbour. Under 1,000 cm⁻¹ HSE06's values, which come from its forces, are now and then rough. ", "definitions": "A local mode here lies outside the perfect crystal's phonon bands (over 1% above their top, or in a gap and 2.5% clear of them), and has at least 30% of its kinetic energy on the light atoms and their neighbours. The defect's other atoms may have modes of their own, which are given apart, and only where they were calculated and lie over 2% above the bands. The point group is that of the atoms within about 3 Å of the defect, to 0.05 Å. Modes that it makes degenerate are given as one, at their mean, since the cell's shape and its k-points can split them, and can lower the point group too. Wavenumbers are harmonic unless they're called anharmonic, and are for each element's commonest isotope. Whether a mode shows in infrared absorption or Raman scattering isn't calculated. A light atom's force constants and own wavenumbers are with every other atom held, along its three principal axes, and aren't lines of a spectrum. Its quartiles are those of the wavenumbers among which its kinetic energy along that axis is shared once all atoms move. Inside the host's bands these are rough, since they rest mostly on the perfect crystal's force constants, and are no sharp lines. A small v is a vacancy.", "notes": ["In the search r²SCAN preferred a somewhat different structure, so in r²SCAN this one may be metastable."], "structure_in_r²SCAN": {"shape": "One N lies between the sites, with 2 O at 1.47 to 1.48 Å, 2 Hf at 2.11 to 2.27 Å and 1 Sr at 3.16 Å. One Sr lies on a 7-fold site of Hf, with 7 O at 2.24 to 2.87 Å and 1 N at 3.16 Å. A 3-fold site of O is empty, 1.15 Å from the N and 2.06 Å from the Sr. Those two atoms are 3.16 Å apart. Of the host's other atoms, these have drawn apart: Hf–O from 2.14 to 2.78 Å.", "point_group": "C1", "atoms_Å": {"N#1": "0.000 0.000 0.000", "O#2": "-0.418 0.233 1.386", "O#3": "-1.283 -0.213 -0.701", "Hf#4": "-1.097 1.802 -0.099", "Hf#5": "1.706 -1.499 -0.034", "Sr#6": "1.373 1.274 -2.542"}, "largest_force_left_eV/Å": 0.01}, "electrons_in_r²SCAN": {"net_spin_μB": 0, "least_gap_within_one_spin_at_the_k_point_eV": 4.31, "energies_of_other_net_spins_above_it_unrelaxed_eV": {"2 μB": 3.98}}, "top_of_the_host's_phonon_bands_in_r²SCAN": "786 cm⁻¹, from the force constants of a perfect cell of 144 sites. Those lack the long-range field of the longest longitudinal optical waves, which may lie higher, or in a gap. Without that field a gap among the optical bands can also close, and a mode in it then isn't listed.", "local_modes": [{"r²SCAN_wavenumber_cm⁻¹": 937, "degeneracy": 1, "lies": "19% above the host's phonon bands", "shares_of_its_kinetic_energy": {"N#1": 0.66, "O#2": 0.2, "O#3": 0.13}, "moves_for_a_longest_of_1": {"N#1": "0.90 -0.26 -0.34", "O#2": "-0.28 -0.05 0.42", "O#3": "-0.40 -0.08 -0.07"}, "changes_of_bonds_with_those_moves": {"N#1–O#2": 1.09, "N#1–O#3": 0.97, "N#1–Hf#4": 0.69, "N#1–Hf#5": -0.87, "N#1–Sr#6": -0.57}, "isotopes_in_r²SCAN": [{"change": "¹⁵N in place of ¹⁴N at N#1", "wavenumber_cm⁻¹": 916, "shift_cm⁻¹": -20.6}], "by_method_cm⁻¹": {"r²SCAN": 937, "HSE06": 998, "PBEsol": 935, "RPBE": 913}, "methods'_range_as_%_of_their_mean": 8.9}], "light_atoms_in_r²SCAN": [{"atom": "N#1", "neighbours_Å": {"O#2": 1.466, "O#3": 1.477, "Hf#4": 2.112, "Hf#5": 2.271, "Sr#6": 3.158}, "principal_axes": [{"axis": "-0.87 0.43 0.25", "force_constant_eV/Å²": 33.8, "own_wavenumber_cm⁻¹": 810, "quartiles_cm⁻¹": [650, 940, 940]}, {"axis": "-0.26 -0.81 0.52", "force_constant_eV/Å²": 17.3, "own_wavenumber_cm⁻¹": 579, "quartiles_cm⁻¹": [390, 640, 670]}, {"axis": "0.43 0.39 0.82", "force_constant_eV/Å²": 15.1, "own_wavenumber_cm⁻¹": 542, "quartiles_cm⁻¹": [280, 610, 690]}]}], "bonds_by_method_Å": {"mean from N#1 to O#2 and O#3": {"r²SCAN": 1.472, "HSE06": 1.445, "PBEsol": 1.462, "RPBE": 1.48}}, "host_crystal": {"primitive_cell_Å": ["0.0000 5.0301 0.0000", "0.0000 0.0000 5.0588", "5.2461 0.0000 0.0000"], "supercell_matrices": {"96 sites": [[0, 0, 2], [1, 2, 0], [-2, 0, 1]]}}, "run_times": ["r²SCAN relaxation, force constants and local modes, in VASP, in the small cell (96 atoms): 3,924 s on 16 vCPUs (Intel Xeon).", "HSE06 relaxation and displacements, in VASP, in the small cell (96 atoms): 7,201 s on 32 vCPUs (AMD EPYC).", "PBEsol relaxation and displacements, in VASP, in the small cell (96 atoms): 1,431 s on 16 vCPUs (Intel Xeon).", "RPBE relaxation and displacements, in VASP, in the small cell (96 atoms): 1,387 s on 16 vCPUs (AMD EPYC).", "r²SCAN single point at another spin, in VASP, in the small cell (96 atoms): 251 s on 32 vCPUs (Intel Xeon)."]}